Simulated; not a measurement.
{"formula": "Sc2IrPd3Sn4", "space_group": "P-4m2", "property": "orbital make-up of the electronic states", "method": {"name": "r²SCAN, with Löwdin's projections of the states", "program": "our DFT code", "known_error": "In our tests on 61 crystals, our DFT code and VASP agreed within 0.05 eV on a centre and 1 point on a share nine times in ten, but another choice of orbitals often changes a share by 10 to 60% of itself, and typically moves a centre by 0.1 eV, or by 0.3 for an early metal's d and 0.7 for a metal's p."}, "notes": ["Our DFT code projects the states on free atoms' orbitals, made orthogonal by Löwdin's method, and our own script averages over energy, so counts and shares are approximate.", "A shell's centre is the mean energy of the middle 80% of its filled states, over all its element's atoms, and its marks are the means around their 10% and 90% points. Its count includes its share of the bonds, so a formally empty shell has one too.", "Energies are from the Fermi level, and states are counted down to −12 eV, or −17 for Sc 3d, Sn 5s and Sn 5p. A shell may have gaps between its marks, so its centre is a mean and needn't be a level. Weight in a distant band can pull a mark far out, and the centre too.", "Densities of states are of both spins, and are converged to about 5%, except beside narrow peaks and in dips. Those at the Fermi level are averaged over about 0.1 eV, so beside a steep edge they take in its tail.", "The rest of the states lies in shells that aren't named, such as most elements' outer s, or in no orbital, as between the atoms. Most metals' empty p shells aren't projected on, so their neighbours' counts and shares take in part of that weight.", "The d shell of Sc is wide enough to take in part of the neighbours' states, so its weight in the filled states and at the Fermi level can be too high.", "These states are calculated without spin–orbit coupling, which would split Ir 5d and Sn 5p."], "caution": "The crystal's structure or ground state is in some doubt; see the notes after the results.", "structure": {"cell": {"a": 4.232, "c": 11.572}, "sites": [["Sc", "2g", 0, 0.5, 0.2029], ["Pd", "1a", 0, 0, 0], ["Pd", "2g", 0, 0.5, 0.6425], ["Ir", "1b", 0.5, 0.5, 0], ["Sn", "1c", 0.5, 0.5, 0.5], ["Sn", "1d", 0, 0, 0.5], ["Sn", "2g", 0, 0.5, 0.8616]], "relaxed_in": "r²SCAN", "starting_structure": "a guess, made by putting other elements into a known structure and scaling its cell"}, "values": {"filled_shells": {"Sc 3d": {"electrons_per_atom": 1.7, "centre_eV": -1.64, "lower_mark_eV": -5.3, "upper_mark_eV": -0.1}, "Pd 4d": {"electrons_per_atom": 9.3, "centre_eV": -3.58, "lower_mark_eV": -5.0, "upper_mark_eV": -2.1}, "Ir 5d": {"electrons_per_atom": 8.2, "centre_eV": -2.85, "lower_mark_eV": -4.9, "upper_mark_eV": -1.2}, "Sn 5s": {"electrons_per_atom": 1.4, "centre_eV": -8.0, "lower_mark_eV": -10.1, "upper_mark_eV": -2.5}, "Sn 5p": {"electrons_per_atom": 2.9, "centre_eV": -3.39, "lower_mark_eV": -6.6, "upper_mark_eV": -0.6}}, "states_at_the_fermi_level_per_eV_per_atom": 0.62, "mean_states_per_eV_per_atom_in_ranges_from_the_fermi_level": {"−1.5 to 0 eV": 0.54, "−0.3 to 0 eV": 0.58, "0 to 0.3 eV": 0.59, "0 to 1.5 eV": 0.55}, "shares_at_the_fermi_level_percent": {"Sc 3d": 42, "Sn 5p": 25, "Ir 5d": 12, "Pd 4d": 11, "Sn 5s": 3, "the rest": 7}, "states_at_the_fermi_level_per_eV_per_atom_of_its_element": {"Sc 3d": 1.29, "Pd 4d": 0.23, "Ir 5d": 0.73, "Sn 5s": 0.048, "Sn 5p": 0.4}}, "ground_state": {"method": "r²SCAN", "program": "our DFT code", "energy_above_hull_meV_per_atom": 240, "magnetic_order": "none"}, "notes_on_the_results": {"notes": ["Within 1.5 eV of the Fermi level the density of states, per eV and atom and averaged over about 0.1 eV, is highest (1.84) at the upper end of that range. Within 1.5 eV of the Fermi level it is lowest (0.31) at +0.55 eV.", "The remaining notes are on the crystal's structure and ground state.", "The crystal's relaxation moved far from the starting structure."]}, "run_times": {"this_property": ["Our DFT code, r²SCAN single point with density of states (10 atoms, 243 k-points, 1,536-point k-mesh for the density of states): 41 s on 16 vCPUs (AMD EPYC)."]}}